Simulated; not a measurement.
{"film": "amorphous In₂O₃", "defect": "one Cl in place of an O", "series": "Cl atoms in place of O in amorphous In₂O₃, from site to site", "method": "Plane-wave PAW DFT in our DFT code, at the one k-point (¼, ¼, ¼) and at the film's own fixed lattice. r²SCAN found the structures, with the middle of a smooth cutoff at 330 eV in the searches and then at 540 eV. HSE06, DD-PBE0 and HISS are single points at those structures, at 510 eV. DD-PBE0 has 1/ε∞ = 0.243 of exact exchange, by the film's calculated ε∞, and HISS is a double range-separated hybrid. An even number of electrons was relaxed without spin, and then tested for a lower magnetic state in r²SCAN, but not in the hybrids. \"HSE06, relaxed\" is no single point, but has each structure converged again in HSE06. At each charge DFT relaxed starting structures about the site. Where a first round of those gave a form of the wanted sort, with an even number of electrons, a learned potential proposed more. The lowest form of that sort was taken, which needn't be the lowest in the cell. Where hops were searched, it then settled, step by step, into any lower minimum that it reaches with its charge kept, either over less than 0.2 eV or, if that minimum is no hop away, by a way no higher than its lowest hop. The film wasn't annealed about it. At +1 it's the ion Cl⁻ at the chosen O's site, or within 2.5 Å of it. At −1, r²SCAN searched for a form that traps two further electrons on metals, of which one lies within 4.2 Å of that site or of the ion. Where there is none, or the level (+1/−1) lies over the conduction edge, it's a shallow donor as far as this search shows, and any such trap is at most metastable. Its starts had the ion at or beside its site, so that form and level are for an ion that has had no time to diffuse away. Parting into a neutral vacancy and a distant ion is often lower, and is estimated apart, where both were calculated. That adds the vacancy's formation energy to that of the added ion that is its cell's lowest in r²SCAN, with no interaction or barrier. Charge 0 wasn't searched, since all three traps of one electron that we tested gave it to the band in a larger cell. A hop moves the defect by over 1.5 Å, or changes which anions are bonded to each other. It keeps its charge all the way, and in r²SCAN has a barrier back of at least 0.15 eV. Ways on which the charge leaves for a band weren't aimed at, and don't count. A move of under 2.5 Å counts only if the ion both loses a metal and gains one. Changing places with an O was hardly searched. A hop may only cross the void that it's in, and leaving that can take several times as much, so the lowest doesn't show how mobile it is. Its hops were aimed at places between the film's atoms. Most leave its own site vacant, though an O may move in. Those by way of a second vacancy, which may be far lower, weren't searched. A hop's barrier is r²SCAN's highest saddle over the start, with no zero-point energy or correction for images. Where it has several, those within 0.1 eV of that one were tested too, and some lower ones, as where its prefactor is large. Its rate adds the waiting time over any of them that lengthens the wait by a quarter or more in some method. An untested one may still be the slowest. A rate is along that one way, and counts no time in any minimum but the start. A hop's end may fall further. A single hop may be undone, so these aren't the activation energies of diffusion. Climbing-image nudged elastic bands (NEBs) ran towards the likeliest neighbouring minima. A saddle was sought at each hump, and any that converged was relaxed down both sides, until saddles, or NEBs with no hump, joined the two ends, or a few rounds had run. The lowest hops found are given, with each sort of end in turn. Rates are from harmonic transition-state theory with quantum modes and no thermal expansion, times Skodje and Truhlar's tunnelling factor for a parabolic barrier. A prefactor is one saddle's rate divided by exp(−barrier/kT), so it includes the zero-point energy, which the barrier leaves out. Every method's rate has r²SCAN's prefactor, in which any other mode within 15 cm⁻¹ of zero counts as 15. The modes are the whole cell's, at the lower cutoff. Structures and charges are r²SCAN's. A way that was still unjoined after a few rounds of NEBs was dropped, unless those put it under every joined hop, in which case more were run. In, Ga and Zn count as bonded to O, F or N within 2.65, 2.35 and 2.5 Å, and to Cl within 0.35 more. Two anions are bonded within 2.1 Å, or 2.3 with Cl. A metal's count of O leaves out an added O₂. Its bond to O is broken or made if it passes that length by 0.15 Å on both sides.", "film's_making": "The film is modelled by 7 cubic, periodic and stoichiometric cells of 180 atoms, with no surface and no hydrogen of their own. A learned potential cooled each from a melt, at 30 K/ps from 1,900 to 700 K, at no pressure. Most compositions were cooled more slowly, but those like this one then tend to crystallise. 5 more of this film's cells were dropped for beginning to crystallise. r²SCAN relaxed the cells to zero pressure, though a cube keeps a shear stress of about 1 GPa, and aged them: it put a vacancy (neutral, and +2) or a proton at each O, or a hydride beside each metal atom, relaxed, undid that and relaxed again, and kept any form that was over 0.04 eV lower with no O–O or metal–metal bond. A wider search can still find lower ones. A sputtered or ALD film isn't made so, and its structure may differ.", "known_errors": "At 14 sites of seven such defects in two compositions, r²SCAN's search was repeated with about twice the starts and paths. Two, of F and Cl in an O's place, found lower starts and hadn't ended. Of the others' 14 lowest barriers, eight stayed within 0.05 eV, and six fell, by 3 to 23%, so a lower hop is often missed. Converged again in cells four times as large, in r²SCAN at the lower cutoff, 13 barriers moved by 0.06 eV (root mean square; 4% of their mean), and one of them by about 20%. Another, which moves 26 atoms, didn't converge there. At the same structures, 94 r²SCAN barriers, none of them O₂'s, differed in VASP by 0.05 eV (root mean square; 4% of their mean), and the oxide ion's by 9%. Against the RPA at the same structures, 131 barriers of F, Cl, N₂ and the oxide ion differed by 8% in r²SCAN, 4% in HSE06, 5% in DD-PBE0 and 14% in HISS (root mean squares, over their mean of 1.3 eV). These defects' prefactors weren't tested, and nor was the harmonic approximation.", "lab_check": "We know of no measured barrier or rate that is surely this defect's, so these values are unchecked.", "cell": {"atoms": "In72 O108", "side_Å": 13.45, "film's_density_g/cm³": 6.77}, "site": "cell 6, site 162 (In4), an O that was chosen at random, apart from its cell's others", "charges": [{"charge": "+1", "start": {"it_is": "a chloride ion", "its_anions": [{"atom": "Cl", "its_metals_(and_how_many_O_each_has)": "In at 2.48 Å (4 O), In at 2.53 Å (5 O), In at 2.68 Å (4 O), In at 2.82 Å (5 O)", "Bader_charge_e": -0.63}]}, "search": "18 relaxations at neighbouring places, 13 NEBs and 8 saddles, some of which may be the same", "hops": [{"hop": "Cl moves to another place", "its_move_Å": 1.53, "its_metals": {"kept": "In3", "lost": "In", "gained": "In2"}, "from_its_site_at_the_start_and_the_end_Å": [0.3, 1.8], "an_O_ends_within_1_Å_of_where_it_was": false, "saddles_on_the_way": 3, "film's_change": {"furthest_move": "O by 2.39 Å", "move_over_0.5_Å": "11 O, 1 Cl and 3 In", "bonds_broken": "8 In–O", "bonds_made": "6 In–O"}, "saddle": {"its_unstable_mode_moves_most": "O", "its_anions": [{"atom": "Cl", "its_metals_(and_how_many_O_each_has)": "In at 2.65 Å (4 O), In at 2.68 Å (4 O), In at 2.72 Å (4 O)", "Bader_charge_e": -0.69}], "moving_O's_metals": "In at 2.00 Å (4 O), In at 2.04 Å (4 O)", "atoms_within_3.5_Å_of_the_moving_O_xyz": "O 0.00 0.00 0.00; In -1.17 1.61 0.25; In 1.96 0.54 0.06; O -2.21 -0.81 1.36; O 2.54 -1.31 -0.76; O 1.90 1.17 -1.99; Cl 0.89 2.09 1.96; In -0.81 -0.31 2.87; O -2.69 0.90 -1.12; O -1.13 -2.37 -1.54; In -1.64 -2.58 0.51; In -1.66 -0.71 -2.60; O 0.33 -3.05 0.93; O -0.49 3.13 -0.99; O 1.04 -1.17 3.08", "imaginary_wavenumber_cm⁻¹": 109}, "end": {"it_is": "a chloride ion", "its_anions": [{"atom": "Cl", "its_metals_(and_how_many_O_each_has)": "In at 2.61 Å (4 O), In at 2.74 Å (4 O), In at 2.80 Å (5 O), In at 2.80 Å (5 O), In at 2.82 Å (4 O)", "Bader_charge_e": -0.7}]}, "end_over_the_start_eV": {"r²SCAN": 0.52, "HSE06": 0.53, "DD-PBE0": 0.52, "HISS": 0.66, "HSE06, relaxed": 0.5}, "barrier_eV": {"r²SCAN": 0.83, "HSE06": 0.86, "DD-PBE0": 0.86, "HISS": 1.05, "HSE06, relaxed": 0.85}, "barrier's_range_across_methods": {"eV": 0.22, "percent_of_their_mean": 25}, "zero-point_change_eV": -0.05, "rates": {"100 °C": {"prefactor_THz": 320.0, "log10_of_the_rate_per_second": {"r²SCAN": 3.3, "HSE06": 2.8, "DD-PBE0": 2.9, "HISS": 0.3, "HSE06, relaxed": 3.0}, "range_in_decades": 3.0}, "250 °C": {"prefactor_THz": 290.0, "log10_of_the_rate_per_second": {"r²SCAN": 6.5, "HSE06": 6.1, "DD-PBE0": 6.2, "HISS": 4.3, "HSE06, relaxed": 6.3}, "range_in_decades": 2.2}, "400 °C": {"prefactor_THz": 280.0, "log10_of_the_rate_per_second": {"r²SCAN": 8.3, "HSE06": 8.0, "DD-PBE0": 8.0, "HISS": 6.6, "HSE06, relaxed": 8.1}, "range_in_decades": 1.7}}, "notes": ["Much of the cell rearranges on the way, so its barrier and prefactor may depend strongly on the cell's size."]}], "barriers_of_the_other_hops_that_were_found,_in_r²SCAN_at_the_lower_cutoff_eV": [2.28, 3.54], "notes": ["r²SCAN's search also met a minimum 0.43 eV under the start, with the defect 5.2 Å away and 17 of the atoms moved by over 0.5 Å. That may be a gain of the film's own."]}], "note_on_the_runs": "A run of rough relaxations has up to four, with the time of all and the steps of the longest.", "run_times": ["rough r²SCAN relaxations of a search, in our DFT code, 5 runs (180 atoms): 656 to 1,418 s each on 4 vCPUs (AMD EPYC).", "rough r²SCAN bands, with their saddles and descents, in our DFT code, 13 runs (180 atoms): 236 to 4,675 s each on 4 vCPUs (AMD EPYC, AMD EPYC 9755, Intel Xeon).", "r²SCAN saddle search and single point, in our DFT code (180 atoms): 328 s on 8 vCPUs (Intel Xeon).", "single points in HSE06, DD-PBE0, HISS, with the search for lower states, in our DFT code, 2 runs (180 atoms): 40 to 42 s each on one H100.", "HSE06 saddle search and single point, in our DFT code (180 atoms): 46 s on one H100.", "r²SCAN relaxation and single point, in our DFT code (180 atoms): 296 s on 8 vCPUs (AMD EPYC 9755).", "HSE06 relaxation and single point, in our DFT code (180 atoms): 21 s on one H100.", "the whole cell's rough r²SCAN force constants, by finite differences, in our DFT code, 2 runs (180 atoms): 238 to 251 s each on one H100."]}